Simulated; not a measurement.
{"formula": "AcIrF7", "space_group": "P2_1", "property": "a calculation that gave no result", "of": {"calculation": "magnetocrystalline anisotropy", "settings": {"functional": "r2SCAN", "self-consistent": false}}, "method": {"name": "magnetocrystalline anisotropy, for the crystal as relaxed in r²SCAN", "program": "dft"}, "notes": ["The remaining notes are on the crystal's structure and ground state.", "With spin–orbit coupling a gap in r²SCAN is usually too narrow, so it needn't be nearer the real one than the gap without.", "The magnetic orders were compared without spin–orbit coupling, which is strong on Ir, and can change which is lowest.", "r²SCAN can choose the wrong magnetic order, or give one to a crystal that really has none."], "caution": "The crystal's structure or ground state is in some doubt; see the notes after the results.", "structure": {"cell": {"a": 6.526, "b": 5.502, "c": 8.596, "beta": 100.7}, "sites": [["Ac", "2a", 0.1704, 0, 0.1872], ["Ir", "2a", 0.3009, 0.0092, 0.7188], ["F", "2a", 0.0428, 0.8188, 0.715], ["F", "2a", 0.0809, 0.6266, 0.0405], ["F", "2a", 0.1319, 0.2972, 0.7082], ["F", "2a", 0.2515, 0.9917, 0.4925], ["F", "2a", 0.3546, 0.0338, 0.9469], ["F", "2a", 0.4444, 0.6992, 0.2841], ["F", "2a", 0.5242, 0.225, 0.2649]], "relaxed_in": "r²SCAN", "starting_structure": "a guess, made by putting other elements into another crystal's structure, and relaxing or resizing it with learned potentials"}, "ground_state": {"method": "r²SCAN", "program": "dft", "energy_above_hull_meV_per_atom": 0, "magnetic_order": "ferromagnetic", "kind_of_order_is_decided_in_this_method": false}, "notes_on_the_results": {"notes": ["The anisotropy is not settled, since second variation couldn't be solved, and self-consistent runs alone aren't made for an order of so low a symmetry. The finest k-mesh has 60 points, with a smearing of 0.05 eV.", "The remaining notes are on the crystal's structure and ground state.", "The magnetic order is undecided, since the lowest states are too close to rank with confidence.", "Without a U, the gap in r²SCAN of a compound with moments on an open d shell can be several times too narrow."]}, "run_times": {"this_calculation": ["r²SCAN single point with force-theorem magnetic anisotropy, stopped by an error (18 atoms, 60 k-points, spin-polarised): 1.8 min on 16 vCPUs (Intel Xeon).", "r²SCAN single point (18 atoms, 60 k-points, spin-polarised): 78 s on 16 vCPUs (Intel Xeon).", "pymatgen, Ewald sums of magnetic dipoles: 1 s on 4 vCPUs (AMD EPYC).", "Together these used 50 vCPU-minutes."]}}